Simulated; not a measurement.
{"reaction": "IrF6 + (CH3)2NNH2 → Ir(CH3N(CH3)NH)F5 + HF", "what": "Protolysis in the gas: the CH3N(CH3)NH of (CH3)2NNH2 takes the place of F on Ir, and that leaves with its H.", "about": "One reaction of two uncharged molecules in the gas. The first is a precursor for atomic layer or chemical vapour deposition, a fragment of one or the product of its earlier exchanges, and the other a co-reactant, etchant, by-product or radical that it may meet. Such reactions run where doses overlap, and are only analogues of those on a surface. The reaction was listed by rule, so the same pair may react faster in another way, and its molecules may never have been made. Each is taken as a monomer, though some, such as BH3 and many of Al's, dimerise. Formulas show which atoms are joined, and no multiple bonds.", "method": {"program": "PySCF 2.15.1, in Gaussian basis sets with density fitting. Elements beyond Kr have scalar-relativistic core potentials, and lighter ones no relativity.", "search": "The learned potential OrbMol-v2 searched each molecule's shapes, conformers and spins. It sought the path from random guesses with the bonds half made, and by drawing the free molecules together, and followed each saddle down on both sides. Isomers of one complex are taken to interconvert freely.", "structures": "The lowest few forms of each molecule and the lowest path's saddles were relaxed in ωB97X-D3(BJ), in def2-TZVP with def2-SVP on C and H. So were that path's intermediates, and the reactants' complex and the deepest one where the potential binds them by over 34 kJ/mol, in one whole spin. That functional also gave the harmonic vibrations (by finite differences), the dipoles, the Mayer bond orders and the Hirshfeld charges, whose free atoms are spherical, spin-restricted Hartree–Fock ones.", "energies": "Single points on those structures in def2-TZVPD, with no counterpoise correction. ωB97M-V is the main method, and each molecule has the spin that is lowest in it. Open shells are unrestricted, and so is a singlet saddle, pair's complex or molecule with a partly filled d shell, where ωB97X-D3(BJ) finds that lower. Those states were tested for stability only in that functional, from which the others start. The d⁰ molecules of Cr, Ru and Os were tested too, unless a doubt says otherwise, but are taken as open shells only where all four functionals prefer that by 8 kJ/mol or more, since exact exchange favours it. Other singlet molecules are restricted and untested. r²SCAN has no exact exchange, and usually puts barriers too low. Spin–orbit coupling is left out, but for the levels of free O, OH and halogen atoms, which are from separate first-order PBE0 runs in our DFT code.", "thermal_terms": "Ideal gases at 1 bar, of rigid rotors with unscaled harmonic vibrations, each in one conformer. The entropy of modes under about 100 cm⁻¹ is damped by Grimme's formula. All the methods share these terms.", "rates": "Transition-state theory from the free reactants over each saddle, with Eckart's tunnelling. That is in series with their meeting, as hard spheres 5 Å across, and with the products' parting, by detailed balance with such a meeting (or for a single product, with its falling apart at kT/h). They're forward rates, in the limit of high pressure, with any complex in a steady state. An error of 10 kJ/mol changes one eightfold at 300 °C. The shared entropies' error can be tenfold too, and isn't in the spread."}, "known_errors": ["Against measurements on small molecules, ωB97M-V missed three of our five marks. Its reaction enthalpies are off by 7 kJ/mol on average (8%) in 27 cases with no transition metal, which passed, and by 20 (24%) in 14 with one, which missed. Its 16 rates of abstraction are off threefold on average, which passed. Its 12 other rates are off twentyfold, and their changes between like cases by 106%, which missed. The worst are its only two of transition metals: Ti(NMe2)4 with NH3 is ten million times too slow, for no known reason, and Fe(CO)4 with H2, which changes spin, 20,000 times too fast. Its 20 activation energies are off by 7 kJ/mol (42%), which missed. In that order CCSD(T), which lacks that Ti case, is off by 6%, 16%, elevenfold, eightfold and 21%. Four more cases have no calculated rate. Nearly all the rates are of silanes and germanes, and none is of Mo, W, Ru, Rh or Ir, nor of an exchange between centres, a silylation, an addition to an oxo or a transfer of O.", "In 47 random cases with a rate, most of them small, a separate search from other random starts gave one over ten times higher in 1 (2%), by 300,000 times, and over ten times lower in 2.", "DFT refines only the potential's lowest saddle for a stage, unless that fails. "], "molecules": {"IrF6": {"spin": "quartet", "reacting_bonds": ["Ir–F 1.83 Å, order 0.96"], "charges_e": ["Ir +0.87"], "dipole_D": 0.0, "symmetry_number": 24}, "(CH3)2NNH2": {"spin": "singlet", "reacting_bonds": ["H–N 1.01 Å, order 0.99"], "dipole_D": 1.7, "symmetry_number": 1}, "Ir(CH3N(CH3)NH)F5": {"spin": "doublet", "reacting_bonds": ["Ir–N 1.93 Å, order 0.97; summed over that group's 2 donor atoms, 1.05"], "charges_e": ["Ir +0.62"], "dipole_D": 13.17, "symmetry_number": 1}, "HF": {"spin": "singlet", "reacting_bonds": ["H–F 0.93 Å, order 0.97"], "dipole_D": 1.9, "symmetry_number": 1}}, "reaction_enthalpy_at_298_K_kJ_mol": {"ωB97M-V": -259.7, "PW6B95-D3(BJ)": -262.2, "PBE0-D3(BJ)": -246.5, "r²SCAN-D4": -207.6, "range": "54.6 kJ/mol, 22% of their mean size", "signs": "agree"}, "of_which_zero_point_kJ_mol": -8.2, "reaction_entropy_at_298_K_J_mol_K": 3.4, "ωB97M-V_reaction_free_energy_at_1_bar_kJ_mol": {"100 °C": -260.2, "200 °C": -259.7, "300 °C": -259.3, "400 °C": -258.9}, "paths": [{"whole_spin": "doublet", "tries": 216, "path": "The lowest that one search found. A lower one may exist.", "another_search": "Those tries were in two searches, of which the other gave a path that DFT didn't confirm whole.", "stages": [{"saddle_between": "the reactants' complex and the products' complex, by descents in DFT", "imaginary_mode_cm-1": "539i", "enthalpy_over_the_free_reactants_at_298_K_kJ_mol": {"ωB97M-V": -17.8, "PW6B95-D3(BJ)": -7.1, "PBE0-D3(BJ)": 15.0, "r²SCAN-D4": 32.2, "range": "50.0 kJ/mol, 277% of their mean size", "signs": "differ"}, "of_which_zero_point_kJ_mol": -7.1, "entropy_at_298_K_J_mol_K": -158.6, "parting": ["Ir–F 2.10 Å, order 0.51", "H–N 1.15 Å, order 0.63"], "forming": ["Ir–N 2.18 Å, order 0.45; summed over that group's 2 donor atoms, 0.49", "H–F 1.31 Å, order 0.33"], "charge_on_the_first_reactants_atoms_e": -0.8, "spin_on_them": 0.12, "structure_Å": "Ir 0.00 0.00 0.00; F 1.23 -0.71 1.26; F 1.16 1.42 -0.63; F 1.03 -0.80 -1.36; F -0.11 1.38 1.30; F -0.74 -1.73 -0.07; F -1.98 0.12 0.70; C -0.40 1.98 -3.13; H -0.65 1.22 -3.88; H 0.64 1.84 -2.78; H -0.54 2.99 -3.53; N -1.25 1.82 -1.96; C -1.42 2.91 -1.01; H -1.70 3.81 -1.57; H -2.18 2.63 -0.27; H -0.45 3.05 -0.49; N -1.45 0.58 -1.52; H -1.42 -0.12 -2.25; H -2.10 0.42 -0.58"}]}, {"whole_spin": "quartet", "tries": 152, "path": "The lowest found. A lower one may exist.", "stages": [{"saddle_between": "the reactants' complex and the products' complex, by descents on the potential, whose saddle is like this one", "imaginary_mode_cm-1": "236i", "enthalpy_over_the_free_reactants_at_298_K_kJ_mol": {"ωB97M-V": -91.5, "PW6B95-D3(BJ)": -85.0, "PBE0-D3(BJ)": -71.5, "r²SCAN-D4": -45.2, "range": "46.3 kJ/mol, 63% of their mean size", "signs": "agree"}, "of_which_zero_point_kJ_mol": -5.4, "entropy_at_298_K_J_mol_K": -131.4, "parting": ["Ir–F 2.51 Å, order 0.20", "H–N 1.50 Å, order 0.17"], "forming": ["Ir–N 2.72 Å, order 0.23", "H–F 1.00 Å, order 0.79"], "charge_on_the_first_reactants_atoms_e": -0.47, "spin_on_them": 2.1, "structure_Å": "Ir 0.00 0.00 0.00; F -1.29 0.05 -2.15; F 0.18 0.25 1.82; F -0.79 1.66 -0.14; F 1.71 0.79 -0.24; F -1.65 -0.81 0.32; F 0.85 -1.66 0.11; C 3.33 -0.39 -2.64; H 3.62 -0.02 -1.64; H 3.97 0.07 -3.40; H 3.44 -1.48 -2.67; N 1.94 -0.04 -2.89; C 1.62 1.34 -3.22; H 1.78 1.98 -2.34; H 2.26 1.67 -4.05; H 0.57 1.40 -3.53; N 0.97 -0.78 -2.41; H -0.47 -0.37 -2.50; H 1.33 -1.69 -2.13"}], "lowest_complexes_found": [{"what": "the reactants' complex", "enthalpy_over_the_free_reactants_at_298_K_kJ_mol": {"ωB97M-V": -241.6, "PW6B95-D3(BJ)": -229.8, "PBE0-D3(BJ)": -212.9, "r²SCAN-D4": -176.7, "range": "64.9 kJ/mol, 30% of their mean size", "signs": "agree"}, "entropy_at_298_K_J_mol_K": -124.2, "parting": ["Ir–F 1.94 Å, order 0.64", "H–N 1.02 Å, order 0.92"], "forming": ["Ir–N 3.53 Å, order 0.00", "H–F 1.91 Å, order 0.05"], "charge_on_the_first_reactants_atoms_e": -0.71, "spin_on_them": 2.02}]}], "rates": {"whole_spin": "quartet", "°C": [100, 200, 300, 400], "log10_rate_constant_cm3_per_molecule_and_s": {"ωB97M-V": [-9.5, -9.5, -9.4, -9.4], "PW6B95-D3(BJ)": [-9.5, -9.5, -9.4, -9.4], "PBE0-D3(BJ)": [-9.5, -9.5, -9.4, -9.4], "r²SCAN-D4": [-9.5, -9.5, -9.6, -9.9], "range": [0.0, 0.0, 0.2, 0.5]}, "ωB97M-V_log10_chance_per_collision": [0.0, 0.0, 0.0, 0.0], "ωB97M-V_limited_at_300_°C_by": "the reactants' meeting, so this is only a ceiling, and the need to line up can make the real rate far lower", "ωB97M-V_tunnelling_factor_at_the_highest_saddle": [1.0, 1.0, 1.0, 1.0]}, "doubts": ["An open 5d shell has strong spin–orbit coupling, which is left out, and can move these energies by tens of kJ/mol.", "Some of these results are doubtful; see the notes after them."], "notes_on_the_results": {"doubts": ["Ir(CH3N(CH3)NH)F5 mixes spins (⟨S²⟩ is 1.24 in ωB97M-V, for 0.75), so one determinant describes it poorly, and nothing was projected out.", "The rate is the quartet path's, which the products in their lowest spins can reach only by a change of spin. That crossing wasn't calculated, and can make it far slower, unless they can first form in that spin at little cost.", "Its highest saddle lies below the free reactants in electronic energy, where transition-state theory overstates the rate. No barrier was sought on the way into the complex before it."]}, "run_times": ["search over shapes, conformers and spins, with the learned potential OrbMol-v2, 4 runs (2 to 17 atoms): 12 to 64 s each on 4 vCPUs (AMD EPYC, Intel Xeon).", "ωB97X-D3(BJ) relaxations and vibrations, and single points in four functionals, in PySCF, 2 runs (7 to 17 atoms): 3,245 to 6,196 s each on 16 vCPUs (AMD EPYC).", "ωB97X-D3(BJ) relaxations and vibrations, and single points in four functionals, in PySCF, 2 runs (2 to 12 atoms): 10 to 291 s each on 4 vCPUs (AMD EPYC).", "search for a reaction's path, with the learned potential OrbMol-v2, 4 runs (19 atoms): 600 to 967 s each on 16 vCPUs (AMD EPYC, Intel Xeon).", "ωB97X-D3(BJ) saddle search and vibrations, and single points in four functionals, in PySCF, 4 runs (19 atoms): 2,811 to 29,548 s each on 16 vCPUs (AMD EPYC, Intel Xeon).", "ωB97X-D3(BJ) relaxation of a complex, its vibrations, and single points in four functionals, in PySCF (19 atoms): 3,672 s on 16 vCPUs (AMD EPYC)."]}